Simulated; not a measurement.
{"formula": "BiCm3Ru4O14", "space_group": "C2", "property": "Bader charges", "method": {"name": "r²SCAN, with Bader's analysis of the density", "program": "our DFT code", "known_error": "In our tests on over 100 crystals, our DFT code's and VASP's mean charges of an element differed by 0.01 e in the median, and by about 0.3 e at most, in perchlorates, where our DFT code's match a calculation with all the electrons."}, "notes": ["Sites are numbered by element in the order of the structure's list, and are given only where an element's atoms differ by 0.05 e or more.", "A Bader charge is not an oxidation state: in a salt it's usually smaller, and in an alloy it also counts how the atoms share the space.", "Our own script averages the atoms' charges, and gives any maximum of the density on a bond between two like atoms of a non-metal or metalloid to those atoms.", "The values leave out spin–orbit coupling.", "The remaining notes are on the crystal's structure and ground state.", "Nearly all the compounds of Cm from which the hull is built are copies of like elements' compounds, so a missing competing phase is likelier than usual.", "The magnetic orders were compared without spin–orbit coupling, which is strong on Ru, and can change which is lowest.", "r²SCAN can choose the wrong magnetic order, or give one to a crystal that really has none."], "caution": "The crystal's structure or ground state is in some doubt; see the notes after the results.", "structure": {"cell": {"a": 12.625, "b": 7.329, "c": 7.298, "beta": 124.98}, "sites": [["Bi", "2a", 0, 0, 0], ["Cm", "2b", 0, 0.9751, 0.5], ["Cm", "4c", 0.2458, 0.7282, 0.9994], ["Ru", "2a", 0, 0.4816, 0], ["Ru", "2b", 0, 0.4762, 0.5], ["Ru", "4c", 0.2492, 0.7272, 0.497], ["O", "4c", 0.0809, 0.4779, 0.8307], ["O", "4c", 0.1231, 0.2704, 0.1693], ["O", "4c", 0.1253, 0.272, 0.5825], ["O", "4c", 0.1248, 0.6862, 0.5831], ["O", "4c", 0.1256, 0.9828, 0.8745], ["O", "4c", 0.1271, 0.6791, 0.1713], ["O", "4c", 0.1714, 0.9778, 0.4215]], "relaxed_in": "r²SCAN", "starting_structure": "a guess, made by putting other elements into another crystal's structure, with its cell estimated from like compounds, by learned potentials and a fit to DFT's volumes"}, "values": {"mean_charges_e": {"Bi": 1.99, "Cm": 2.15, "Ru": 1.88, "O": -1.14}, "charges_of_unlike_sites_e": {"O1": -1.11, "O2": -1.12, "O3": -1.11, "O4": -1.13, "O5": -1.33, "O6": -1.08, "O7": -1.1}, "mean_basin_volumes_Å3": {"Bi": 16.6, "Cm": 16.4, "Ru": 11.2, "O": 11.9}}, "ground_state": {"method": "r²SCAN", "program": "our DFT code", "energy_above_hull_meV_per_atom": 10, "magnetic_order": "antiferromagnetic"}, "notes_on_the_results": {"notes": ["The remaining notes are on the crystal's structure and ground state.", "The crystal's relaxation began in space group R-3m with 22 atoms in the primitive cell, and didn't keep that symmetry.", "The ground state's band edges weren't searched for again with spin–orbit coupling, so its gap with that may be too wide.", "Without a U, the gap in r²SCAN of a compound with moments on an open d shell can be several times too narrow."]}, "run_times": {"this_property": ["Our DFT code, r²SCAN single point with Bader charges (44 atoms, 216 k-points, spin-polarised): 11 min on 16 vCPUs (Intel Xeon)."]}}